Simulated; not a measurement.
{"formula": "RaHg5", "space_group": "P6/mmm", "property": "orbital make-up of the electronic states", "method": {"name": "r²SCAN, with Löwdin's projections of the states", "program": "our DFT code", "known_error": "In our tests on 61 crystals, our DFT code and VASP agreed within 0.05 eV on a centre and 1 point on a share nine times in ten, but another choice of orbitals often changes a share by 10 to 60% of itself, and typically moves a centre by 0.1 eV, or by 0.3 for an early metal's d and 0.7 for a metal's p."}, "notes": ["Our DFT code projects the states on free atoms' orbitals, made orthogonal by Löwdin's method, and our own script averages over energy, so counts and shares are approximate.", "A shell's centre is the mean energy of the middle 80% of its filled states, over all its element's atoms, and its marks are the means around their 10% and 90% points. Its count includes its share of the bonds, so a formally empty shell has one too.", "Energies are from the Fermi level, and states are counted down to −17 eV. A shell may have gaps between its marks, so its centre is a mean and needn't be a level. Weight in a distant band can pull a mark far out, and the centre too.", "Densities of states are of both spins, and are converged to about 5%, except beside narrow peaks and in dips. Those at the Fermi level are averaged over about 0.1 eV, so beside a steep edge they take in its tail.", "The empty d shell of Ra is projected on for the shares, and not for the counts.", "The d shell of Ra is wide enough to take in part of the neighbours' states, so its weight at the Fermi level can be too high.", "These states are calculated without spin–orbit coupling, which would split Hg 5d.", "The remaining notes are on the crystal's structure and ground state.", "Nearly all the compounds of Ra from which the hull is built are copies of like elements' compounds, so a missing competing phase is likelier than usual."], "caution": "Some of these results are doubtful; see the notes after them.", "structure": {"cell": {"a": 5.354, "c": 7.208}, "sites": [["Ra", "1a", 0, 0, 0], ["Hg", "1b", 0, 0, 0.5], ["Hg", "4h", "1/3", "2/3", 0.2829]], "relaxed_in": "r²SCAN", "starting_structure": "a guess, made by putting other elements into another crystal's structure, with its cell estimated from like compounds, by learned potentials and a fit to DFT's volumes"}, "values": {"filled_shells": {"Hg 5d": {"electrons_per_atom": 10.0, "centre_eV": -7.52, "lower_mark_eV": -8.2, "upper_mark_eV": -6.9}}, "states_at_the_fermi_level_per_eV_per_atom": 0.35, "mean_states_per_eV_per_atom_in_ranges_from_the_fermi_level": {"−1.5 to 0 eV": 0.26, "−0.3 to 0 eV": 0.3, "0 to 0.3 eV": 0.54, "0 to 1.5 eV": 0.58}, "shares_at_the_fermi_level_percent": {"Ra 6d": 25, "Hg 5d": 1, "the rest": 74}, "states_at_the_fermi_level_per_eV_per_atom_of_its_element": {"Ra 6d": 0.51, "Hg 5d": 0.005}}, "ground_state": {"method": "r²SCAN", "program": "our DFT code", "energy_above_hull_meV_per_atom": 5, "magnetic_order": "none"}, "notes_on_the_results": {"notes": ["Within 1.5 eV of the Fermi level the density of states, per eV and atom and averaged over about 0.1 eV, is highest (0.69) at +1.05 eV. Within 1.5 eV of the Fermi level it is lowest (0.083) at −1.40 eV.", "The rest of the states lies in shells that aren't named, such as most elements' outer s, or in no orbital, as between the atoms. At the Fermi level it is so large that the named shells are a poor description. Most metals' empty p shells aren't projected on, so their neighbours' counts and shares take in part of that weight.", "The remaining notes are on the crystal's structure and ground state.", "The crystal's relaxation began in space group C2/m with 6 atoms in the primitive cell, and ended within 0.03 Å of the higher symmetry of space group P6/mmm."]}, "run_times": {"this_property": ["Our DFT code, r²SCAN single point with density of states, 2 runs (6 atoms, 320 k-points, 1,764-point k-mesh for the density of states): 23 to 29 s each on 16 vCPUs (AMD EPYC).", "Of these, the runs added for the analysis of the shells (methods run: r²SCAN) used 7.7 vCPU-minutes.", "Of these, the runs added for the analysis of the Fermi level (methods run: r²SCAN) used 6.1 vCPU-minutes.", "A calculation may also rest on runs that weren't added for it."]}}